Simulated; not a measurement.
{"formula": "Hf5NbMn6", "space_group": "Immm", "property": "magnetic ground state among collinear orders", "method": {"name": "r²SCAN", "program": "dft", "known_error": "On metals of V to Ni other than oxides and halides in our tests, it told rightly whether a magnet has a net moment or is an antiferromagnet in 82 of 96, made strong magnets' net moments 14% too large on average, and gave moments to 13 of 22 that have no magnetic order. Its competing phases and elements may have used any of our builds. Put on one zero, their energies agreed within 0.13 meV per atom in nine of ten, but about one magnetic run in fifty ended in another state."}, "notes": ["The moments are spins alone, and a site's is that within a sphere whose radius is about 0.4 of its atom's shortest bond.", "A label such as Hf1 counts that element's sites, in the structure's order.", "The values with spin–orbit coupling rest on a further run, with no atom moved and the spins started along c. All the others leave it out.", "Moments that are too large can reverse the polarisation's sign, as they do in iron.", "In our tests r²SCAN made most magnetic metals' net moments too large, a few by over half. A weak moment can be several times too large, and even a large one may not be real.", "r²SCAN's large moments on Mn made several metals' volumes over 5% too large in our tests."], "caution": "Some of these results are doubtful; see the notes after them.", "structure": {"cell": {"a": 4.632, "b": 6.692, "c": 13.737}, "sites": [["Hf", "2a", 0, 0, 0], ["Hf", "4i", 0, 0, 0.3164], ["Hf", "4j", 0.5, 0, 0.1609], ["Nb", "2d", 0.5, 0, 0.5], ["Mn", "4h", 0, 0.2241, 0.5], ["Mn", "8l", 0, 0.2796, 0.1529]], "relaxed_in": "r²SCAN", "starting_structure": "a guess, made by putting other elements into a known structure and scaling its cell"}, "values": {"magnetic_order": "ferrimagnetic", "kind_of_order_is_decided_in_this_method": true, "net_moment_μB_per_formula_unit": 14.92, "magnetisation_T": 0.82, "site_moments_μB": {"Hf1": -0.41, "Hf2": -0.36, "Hf3": -0.47, "Nb": -1.0, "Mn1": 3.43, "Mn2": 3.26}, "spin_polarisation_at_fermi_level_percent": -24, "with_spin_orbit": {"sizes_of_spin_moments_μB": {"Hf": {"from": 0.36, "to": 0.47}, "Nb": 1.0, "Mn": {"from": 3.25, "to": 3.43}}, "net_spin_moment_μB_per_formula_unit": 14.85}, "without_it_on_the_same_k_points": {"sizes_of_spin_moments_μB": {"Hf": {"from": 0.36, "to": 0.47}, "Nb": 1.0, "Mn": {"from": 3.25, "to": 3.43}}, "net_spin_moment_μB_per_formula_unit": 14.82}, "list_of_orders": [{"order": "parallel spins on Mn1 and Mn2 with Nb opposed", "energy_meV_per_magnetic_atom": 0}, {"order": "spins opposed in none of the Mn2–Mn2 pairs at 2.95 Å, none of the Mn1–Mn2 pairs at 3.13 Å, all of the Mn2–Mn2 pairs at 3.55 Å and none of the Mn1–Mn1 pairs at 4.63 Å", "energy_meV_per_magnetic_atom": 86}, {"order": "spins opposed in none of the Mn2–Mn2 pairs at 2.95 Å, none of the Mn1–Mn2 pairs at 3.13 Å, half of the Mn2–Mn2 pairs at 3.55 Å and none of the Mn1–Mn1 pairs at 4.63 Å", "energy_meV_per_magnetic_atom": 105}, {"order": "spins opposed in all of the Mn2–Mn2 pairs at 2.95 Å, none of the Mn1–Mn2 pairs at 3.13 Å, all of the Mn2–Mn2 pairs at 3.55 Å and none of the Mn1–Mn1 pairs at 4.63 Å", "energy_meV_per_magnetic_atom": 300}]}, "ground_state": {"method": "r²SCAN", "program": "dft", "energy_above_hull_meV_per_atom": 123}, "notes_on_the_results": {"notes": ["By their coarse meshes of k-points, the list's energies can be several meV off.", "The polarisation is averaged over about 0.1 eV, and is negative since it favours the minority spin.", "This is the lowest state found from 44 collinear starts. The list's distances and energies, per Mn, are from rougher runs with fewer k-points, on one structure close to the final one. With the two compared states relaxed and with the full k-points, the best other state whose large spins aren't parallel (spins opposed in all of the Mn1–Mn1 pairs at 4.63 Å) lies 66 meV per Mn higher. The list leaves out further states, from +202 up.", "The best other state has relaxed into a structure that differs from the ground state's by a strain of up to 4.5% and shifts of up to 0.19 Å. A start with parallel spins that is relaxed from there falls into another state of its spins, and reaches no clearly lower form."]}}